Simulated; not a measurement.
{"formula": "Nb10Mo", "space_group": "C2/m", "property": "plasma frequency and Fermi velocity", "method": {"name": "r²SCAN", "program": "The DFT code and BoltzTraP2 26.3.1", "known_error": "In our tests on 28 metals, its plasma frequencies missed the measured ones by 13% in the median and were mostly too high, most of all in the magnets Fe and FeSn, at 1.7 and 2.6 times the measured."}, "notes": ["The sums over the Fermi surface are at 300 K, without spin–orbit coupling. The plasma frequency is Drude's, unscreened. All electrons are taken to have one mean free path λ, which isn't calculated. Correlations that make electrons heavier are left out."], "caution": "Some of these results are doubtful; see the notes after them.", "values": {"plasma_frequency_eV": 6.27, "rms_fermi_velocity_1e5_m_per_s": 4.72, "resistivity_times_mean_free_path_1e-16_ohm_m2": 6.55, "lowest_plasma_frequency_eV": 6.08, "highest_plasma_frequency_eV": 6.44, "resistivity_times_mean_free_path_along_best_axis_1e-16_ohm_m2": 6.26, "resistivity_times_mean_free_path_along_worst_axis_1e-16_ohm_m2": 6.96}, "structure": {"cell": {"a": 13.439, "b": 4.707, "c": 7.079, "beta": 119.21}, "sites": [["Nb", "4i", 0.0896, 0, 0.4439], ["Nb", "4i", 0.1792, 0, 0.9113], ["Nb", "4i", 0.2741, 0, 0.3651], ["Nb", "4i", 0.3661, 0, 0.8213], ["Nb", "4i", 0.4525, 0, 0.273], ["Mo", "2a", 0, 0, 0]], "relaxed_in": "r²SCAN", "starting_structure": "a guess, made by putting other elements into another crystal's structure, and relaxing or resizing it with learned potentials"}, "ground_state": {"method": "r²SCAN", "program": "dft", "energy_above_hull_meV_per_atom": 5, "magnetic_order": "none"}, "notes_on_the_results": {"notes": ["The plasma frequency is 6.44 eV at 24° from the normal to the ab plane, 6.29 along b and 6.08 at 4° from [10−1], with a root mean square of 6.27. On their own k-mesh, these sums have 1.20 states per eV and atom at the Fermi level.", "The resistivity times λ is 6.26 × 10⁻¹⁶ Ω m² at 24° from the normal to the ab plane, 6.46 along b and 6.96 at 4° from [10−1], with a harmonic mean of 6.55.", "These figures aren't quite converged: between the two densest k-meshes that were used, the lowest, the middle and the highest plasma frequency differ by 0.22, 0.20 and 0.21 eV, and their root mean square by 3%.", "A check of the slopes at some points suggests that the interpolation makes the plasma frequency about 5% too low."]}, "run_times": {"this_property": ["r²SCAN single point with band energies, 28 runs (11 atoms, 240 k-points): from 13 s (bands at 112 k-points) to 51 s (bands at 1,070 k-points) on 16 vCPUs, summing to 15 min.", "BoltzTraP2, band interpolation and Boltzmann transport, 4 runs (11 atoms, 11 bands): from 8 s (112 irreducible k-points) to 44 s (2,240 irreducible k-points) on 4 vCPUs (AMD EPYC), summing to 77 s.", "BoltzTraP2, band interpolation and Boltzmann transport, 2 runs (11 atoms, 11 bands): 3.6 min (6,418 irreducible k-points) and 9.2 min (14,930 irreducible k-points) on 32 vCPUs.", "Together these used 11 vCPU-hours."]}}